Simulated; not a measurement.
{"series": "Guests on sites of Sc at the superlattice intrinsic stacking fault on (1 1 1), with a shift of 1/3[-1 -1 2] in L1₂ Al3Sc", "what_changes": "the guest", "about": "These values are gathered from the members' own records, and the series may have further members that aren't given here. A pair of members is compared in the methods that have both. The methods disagree on it if two put it in opposite orders, each by more than any stated margin, and it's otherwise too close to tell if one is within that margin. Signs are counted likewise. A percentage is null where the mean size is within the margin. Agreement between methods doesn't show that they're right.", "quantities": [{"quantity": "the segregation energy on the site nearest the fault's middle, in eV", "methods_and_checks": ["Each energy is against a site far from the fault, and is negative where the fault binds the guest. r²SCAN relaxed a member in our DFT code, with plane waves and PAW, and any other functional is a single point on that structure, scaled to its own volume but for HSE06 and TASK. These segregation energies haven't been checked against measurements."], "members": [{"member": "a vacancy of Sc", "r2SCAN": -0.34, "PBEsol": -0.317, "RPBE": -0.287}, {"member": "Mg on a site of Sc", "r2SCAN": -0.28, "PBEsol": -0.268, "RPBE": -0.247}, {"member": "Al on a site of Sc", "r2SCAN": -0.398, "PBEsol": -0.37, "RPBE": -0.332, "r2SCAN in VASP": -0.398}, {"member": "Si on a site of Sc", "r2SCAN": -0.418, "PBEsol": -0.389, "RPBE": -0.342}, {"member": "Ti on a site of Sc", "note": "The two farthest sites differ by 0.015 eV, or 27% of the largest energy near the fault, so the reference is that uncertain.", "r2SCAN": 0.056, "PBEsol": 0.037, "RPBE": 0.039}, {"member": "Cr on a site of Sc", "note": "The two farthest sites differ by 0.031 eV, or 16% of the largest energy near the fault, so the reference is that uncertain.", "r2SCAN": -0.188, "PBEsol": -0.173, "RPBE": -0.155}, {"member": "Mn on a site of Sc", "note": "The two farthest sites differ by 0.027 eV, or 15% of the largest energy near the fault, so the reference is that uncertain.", "r2SCAN": -0.182, "PBEsol": -0.179, "RPBE": -0.157}, {"member": "Fe on a site of Sc", "note": "The two farthest sites differ by 0.030 eV, or 11% of the largest energy near the fault, so the reference is that uncertain.", "r2SCAN": -0.207, "PBEsol": -0.331, "RPBE": -0.266}, {"member": "Co on a site of Sc", "note": "The two farthest sites differ by 0.038 eV, or 8% of the largest energy near the fault, so the reference is that uncertain. The guest's moment differs by over 1 μB between sites, so their energies are of unlike magnetic states. The guest lies 0.7 Å off its site at the reference, and not every direction was tried at each site. In PBEsol the largest moments at the main sites are 0, 0 and 0 μB, unlike r²SCAN's, so its energies are of another magnetic state. In RPBE the largest moments at the main sites are 0, 0 and 0 μB, unlike r²SCAN's, so its energies are of another magnetic state.", "r2SCAN": -0.455, "PBEsol": -0.381, "RPBE": -0.337}, {"member": "Ni on a site of Sc", "note": "The two farthest sites differ by 0.037 eV, or 8% of the largest energy near the fault, so the reference is that uncertain. The guest lies 0.79 Å off its site at the reference, and not every direction was tried at each site. ", "r2SCAN": -0.466, "PBEsol": -0.428, "RPBE": -0.388}, {"member": "Cu on a site of Sc", "note": "The guest lies 0.53 Å off its site at the reference, and not every direction was tried at each site. ", "r2SCAN": -0.445, "PBEsol": -0.422, "RPBE": -0.38, "r2SCAN in VASP": -0.443}, {"member": "Ga on a site of Sc", "r2SCAN": -0.424, "PBEsol": -0.389, "RPBE": -0.343}, {"member": "Ge on a site of Sc", "r2SCAN": -0.422, "PBEsol": -0.392, "RPBE": -0.347}, {"member": "Zr on a site of Sc", "r2SCAN": 0.104, "PBEsol": 0.086, "RPBE": 0.079}, {"member": "Nb on a site of Sc", "note": "The two farthest sites differ by 0.014 eV, or 26% of the largest energy near the fault, so the reference is that uncertain.", "r2SCAN": 0.048, "PBEsol": 0.031, "RPBE": 0.021}, {"member": "Mo on a site of Sc", "r2SCAN": -0.195, "PBEsol": -0.181, "RPBE": -0.2}, {"member": "Ru on a site of Sc", "note": "The two farthest sites differ by 0.051 eV, or 10% of the largest energy near the fault, so the reference is that uncertain. The guest lies 0.5 Å off its site at the reference, and not every direction was tried at each site. ", "r2SCAN": -0.53, "PBEsol": -0.494, "RPBE": -0.451}, {"member": "Pd on a site of Sc", "note": "The two farthest sites differ by 0.030 eV, or 8% of the largest energy near the fault, so the reference is that uncertain. The guest lies 0.64 Å off its site at the reference, and not every direction was tried at each site. ", "r2SCAN": -0.385, "PBEsol": -0.362, "RPBE": -0.327, "r2SCAN in VASP": -0.384}, {"member": "Hf on a site of Sc", "r2SCAN": 0.095, "PBEsol": 0.078, "RPBE": 0.072}, {"member": "Ta on a site of Sc", "note": "The two farthest sites differ by 0.021 eV, or 40% of the largest energy near the fault, so the reference is that uncertain.", "r2SCAN": 0.052, "PBEsol": 0.035, "RPBE": 0.026}, {"member": "W on a site of Sc", "note": "The two farthest sites differ by 0.027 eV, or 15% of the largest energy near the fault, so the reference is that uncertain.", "r2SCAN": -0.172, "PBEsol": -0.161, "RPBE": -0.182}], "agreement": {"margin": 0.01, "all methods": {"on_each_member's_sign": {"agree": 21, "disagree": 0}, "on_each_pair's_order": {"agree": 187, "disagree": 5, "too_close_to_tell": 18}}, "PBEsol against r2SCAN": {"on_each_member's_sign": {"agree": 21, "disagree": 0}, "on_each_pair's_order": {"agree": 191, "disagree": 3, "too_close_to_tell": 16}, "mean_difference": 0.00867, "mean_absolute_difference_as_percent_of_the_mean_size": 10.3, "mean_absolute_difference_in_changes_between_members_as_percent_of_their_mean_size": 15.8}, "RPBE against r2SCAN": {"on_each_member's_sign": {"agree": 21, "disagree": 0}, "on_each_pair's_order": {"agree": 189, "disagree": 2, "too_close_to_tell": 19}, "mean_difference": 0.0309, "mean_absolute_difference_as_percent_of_the_mean_size": 17.6, "mean_absolute_difference_in_changes_between_members_as_percent_of_their_mean_size": 23.7}, "r2SCAN in VASP against r2SCAN": {"on_each_member's_sign": {"agree": 3, "disagree": 0}, "on_each_pair's_order": {"agree": 3, "disagree": 0}, "mean_difference": 0.001, "mean_absolute_difference_as_percent_of_the_mean_size": 0.2, "mean_absolute_difference_in_changes_between_members_as_percent_of_their_mean_size": 3.3}}}, {"quantity": "the segregation energy on the next site, 3.5 Å from the fault's middle, in eV", "methods_and_checks": ["Each energy is against a site far from the fault, and is negative where the fault binds the guest. r²SCAN relaxed a member in our DFT code, with plane waves and PAW, and any other functional is a single point on that structure, scaled to its own volume but for HSE06 and TASK. These segregation energies haven't been checked against measurements."], "members": [{"member": "a vacancy of Sc", "r2SCAN": -0.197, "PBEsol": -0.193, "RPBE": -0.173}, {"member": "Mg on a site of Sc", "r2SCAN": -0.146, "PBEsol": -0.154, "RPBE": -0.146}, {"member": "Al on a site of Sc", "r2SCAN": -0.239, "PBEsol": -0.226, "RPBE": -0.207, "r2SCAN in VASP": -0.237}, {"member": "Si on a site of Sc", "r2SCAN": -0.247, "PBEsol": -0.229, "RPBE": -0.22}, {"member": "Ti on a site of Sc", "note": "The two farthest sites differ by 0.015 eV, or 27% of the largest energy near the fault, so the reference is that uncertain.", "r2SCAN": -0.006, "PBEsol": -0.011, "RPBE": -0.008}, {"member": "Cr on a site of Sc", "note": "The two farthest sites differ by 0.031 eV, or 16% of the largest energy near the fault, so the reference is that uncertain.", "r2SCAN": -0.172, "PBEsol": -0.17, "RPBE": -0.161}, {"member": "Mn on a site of Sc", "note": "The two farthest sites differ by 0.027 eV, or 15% of the largest energy near the fault, so the reference is that uncertain.", "r2SCAN": -0.17, "PBEsol": -0.211, "RPBE": -0.184}, {"member": "Fe on a site of Sc", "note": "The two farthest sites differ by 0.030 eV, or 11% of the largest energy near the fault, so the reference is that uncertain.", "r2SCAN": -0.263, "PBEsol": -0.298, "RPBE": -0.267}, {"member": "Co on a site of Sc", "note": "The two farthest sites differ by 0.038 eV, or 8% of the largest energy near the fault, so the reference is that uncertain. The guest's moment differs by over 1 μB between sites, so their energies are of unlike magnetic states. The guest lies 0.7 Å off its site at the reference, and not every direction was tried at each site. In PBEsol the largest moments at the main sites are 0, 0 and 0 μB, unlike r²SCAN's, so its energies are of another magnetic state. In RPBE the largest moments at the main sites are 0, 0 and 0 μB, unlike r²SCAN's, so its energies are of another magnetic state.", "r2SCAN": -0.36, "PBEsol": -0.356, "RPBE": -0.325}, {"member": "Ni on a site of Sc", "note": "The two farthest sites differ by 0.037 eV, or 8% of the largest energy near the fault, so the reference is that uncertain. The guest lies 0.79 Å off its site at the reference, and not every direction was tried at each site. ", "r2SCAN": -0.329, "PBEsol": -0.329, "RPBE": -0.3}, {"member": "Cu on a site of Sc", "note": "The guest lies 0.53 Å off its site at the reference, and not every direction was tried at each site. ", "r2SCAN": -0.299, "PBEsol": -0.302, "RPBE": -0.277, "r2SCAN in VASP": -0.297}, {"member": "Ga on a site of Sc", "r2SCAN": -0.244, "PBEsol": -0.232, "RPBE": -0.209}, {"member": "Ge on a site of Sc", "r2SCAN": -0.239, "PBEsol": -0.226, "RPBE": -0.208}, {"member": "Zr on a site of Sc", "r2SCAN": 0.021, "PBEsol": 0.016, "RPBE": 0.017}, {"member": "Nb on a site of Sc", "note": "The two farthest sites differ by 0.014 eV, or 26% of the largest energy near the fault, so the reference is that uncertain.", "r2SCAN": -0.046, "PBEsol": -0.05, "RPBE": -0.046}, {"member": "Mo on a site of Sc", "r2SCAN": -0.17, "PBEsol": -0.169, "RPBE": -0.169}, {"member": "Ru on a site of Sc", "note": "The two farthest sites differ by 0.051 eV, or 10% of the largest energy near the fault, so the reference is that uncertain. The guest lies 0.5 Å off its site at the reference, and not every direction was tried at each site. ", "r2SCAN": -0.427, "PBEsol": -0.42, "RPBE": -0.389}, {"member": "Pd on a site of Sc", "note": "The two farthest sites differ by 0.030 eV, or 8% of the largest energy near the fault, so the reference is that uncertain. The guest lies 0.64 Å off its site at the reference, and not every direction was tried at each site. ", "r2SCAN": -0.335, "PBEsol": -0.337, "RPBE": -0.302, "r2SCAN in VASP": -0.335}, {"member": "Hf on a site of Sc", "r2SCAN": 0.025, "PBEsol": 0.016, "RPBE": 0.017}, {"member": "Ta on a site of Sc", "note": "The two farthest sites differ by 0.021 eV, or 40% of the largest energy near the fault, so the reference is that uncertain.", "r2SCAN": -0.046, "PBEsol": -0.052, "RPBE": -0.05}, {"member": "W on a site of Sc", "note": "The two farthest sites differ by 0.027 eV, or 15% of the largest energy near the fault, so the reference is that uncertain.", "r2SCAN": -0.18, "PBEsol": -0.179, "RPBE": -0.182}], "agreement": {"margin": 0.01, "all methods": {"on_each_member's_sign": {"agree": 20, "disagree": 0, "too_close_to_tell": 1}, "on_each_pair's_order": {"agree": 191, "disagree": 1, "too_close_to_tell": 18}}, "PBEsol against r2SCAN": {"on_each_member's_sign": {"agree": 20, "disagree": 0, "too_close_to_tell": 1}, "on_each_pair's_order": {"agree": 193, "disagree": 1, "too_close_to_tell": 16}, "mean_difference": -0.00205, "mean_absolute_difference_as_percent_of_the_mean_size": 4.6, "mean_absolute_difference_in_changes_between_members_as_percent_of_their_mean_size": 9.9}, "RPBE against r2SCAN": {"on_each_member's_sign": {"agree": 20, "disagree": 0, "too_close_to_tell": 1}, "on_each_pair's_order": {"agree": 191, "disagree": 1, "too_close_to_tell": 18}, "mean_difference": 0.0133, "mean_absolute_difference_as_percent_of_the_mean_size": 8.6, "mean_absolute_difference_in_changes_between_members_as_percent_of_their_mean_size": 13.9}, "r2SCAN in VASP against r2SCAN": {"on_each_member's_sign": {"agree": 3, "disagree": 0}, "on_each_pair's_order": {"agree": 3, "disagree": 0}, "mean_difference": 0.00133, "mean_absolute_difference_as_percent_of_the_mean_size": 0.5, "mean_absolute_difference_in_changes_between_members_as_percent_of_their_mean_size": 2.1}}}]}